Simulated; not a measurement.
{"material": "Pnnm InS(100) on Pm-3m TlBr(110)", "family": "junctions of semiconductors and insulators", "design": {"substrate": "TlBr", "film": "InS", "fit": 1}, "method": "One abrupt interface between two stoichiometric slabs in vacuum, at 0 K, with the film strained to the substrate. Indices are on the axes of each space group's standard setting. Each crystal was relaxed beforehand in r²SCAN+rVV10 in VASP. The learned potential PET-MAD ranked its faces and endings, and with D3 chose the arrangement, and but for magnetic metals and some other magnets set the film's thinning and inner displacements and each slab's far face, which DFT holds as they are. r²SCAN+rVV10 in our DFT code (PAW, 480 eV, dipole correction) relaxed up to 6 Å on each side of the interface, and the same atoms of each slab alone, for up to three pairs of endings. The values are those of the pair with the highest work of separation less the cost of its two cuts, which is the potential's less what the bare slabs gain in DFT. Band edges are those of the unstrained bulk crystals in HSE06, plus any spin–orbit shift, lined up by the atoms' potentials in each slab's middle, and followed to the interface along any field there. The spin–orbit shifts of TlBr are HSE06's own, on that build. They're how far the whole zone's edges move, against the mean potential, when the coupling is turned on. The spin–orbit shifts of InS are from r²SCAN in VASP.", "check_against_measurements": {"summary": "The valence offsets were compared with published measurements on 103 pairs, whatever face was measured, and the conduction offsets on 40, many of them derived from measured gaps. They were 0.91 and 0.93 eV off (root mean square). Half of the valence offsets were within 0.38 eV, but 19 missed by over 1 eV, and the worst by 3.9 eV. Sorted afterwards, those with a face that is said to be made neutral by a partly filled plane, or with a warning of a field, did no better than predicting no change, and those with a gap of over 6 eV were about 1.2 eV off. The work and the dipole are unchecked. About a fifth of the library was added after this comparison: most of its magnets, ordered alloys and semimetals, every crystal of over 24 atoms, and those with Pr, Nd or a noble gas.", "properties": {"valence offset": {"bar": "missed, with a mean error in a change of 0.92 eV, against a bar of 0.35 and 1.76 for predicting no change", "least_change_taken_as_resolved": "0.95 eV"}, "conduction offset": {"bar": "missed, with a mean error in a change of 0.70 eV, against a bar of 0.35 and 1.42 for predicting no change", "least_change_taken_as_resolved": "0.95 eV"}}}, "warnings": ["Nothing tests how far the two crystals would react in time, or whether this interface could be grown. Other faces, endings or oxygen contents can give very different values."], "caution": "Some of these results are doubtful; see the notes after them.", "substrate": {"formula": "TlBr", "space_group": "Pm-3m", "lattice_lengths_A": [3.952, 3.952, 3.952], "face": "(110)", "cells_in_the_ending": 1, "outer_planes_before_relaxing": "TlBr, TlBr at 2.8 Å", "on_the_relaxed_bare_face": "each element's outermost atom lies at a depth of 0.0 Å for Br and 0.1 Å for Tl", "hse06_gap_eV": 1.81, "r2scan_rvv10_gap_without_spin_orbit_coupling_eV": 2.19, "spin_orbit_coupling_included": true, "bare_ionisation_energy_eV": 5.91, "bare_electron_affinity_eV": 4.1}, "film": {"formula": "InS", "space_group": "Pnnm", "lattice_lengths_A": [4.488, 10.7, 3.954], "face": "(100)", "cells_in_the_ending": 1, "outer_planes_before_relaxing": "S, In at 1.6 Å, S at 2.2 Å, In at 2.7 Å (the cut goes through a plane of S₂, and leaves it partly filled, with S)", "on_the_relaxed_bare_face": "each element's outermost atom lies at a depth of 0.0 Å for S and 1.3 Å for In", "note": "The lattice lengths are the unstrained crystal's, and the bare levels the strained film's.", "hse06_gap_eV": 1.83, "r2scan_rvv10_gap_without_spin_orbit_coupling_eV": 1.48, "spin_orbit_coupling_included": true, "bare_ionisation_energy_eV": 7.1, "bare_electron_affinity_eV": 5.26}, "fit": "1 cell of InS(100) on 2 of TlBr(110), with [001] along [001], in 44.2 Å² and 68 atoms; the film is strained by +4.5% and −0.1% in the plane and −4.9% along its normal", "values": {"valence_offset_eV": -1.45, "conduction_offset_eV": -1.42, "work_of_separation_J_per_m2": 0.15, "shortest_distance_across_A": 3.37, "interface_dipole_eV": -0.26, "alignment": "staggered (type II), with the lower conduction edge in InS and the higher valence edge in TlBr"}, "standard_errors": {}, "definitions": {"valence_offset_eV": "The film's valence edge less the substrate's.", "conduction_offset_eV": "The film's conduction edge less the substrate's.", "work_of_separation_J_per_m2": "The energy to part the interface into two relaxed slabs, with the film still strained.", "shortest_distance_across_A": "The shortest distance between an atom of the substrate and one of the film.", "interface_dipole_eV": "How far joining raises the film's levels against the substrate's, from where a common vacuum level puts them."}, "search": ["the learned potential PET-MAD, with D3's dispersion, relaxed 32 placings, and has a work of separation of 0.19 J/m² for this one", "TlBr ends, before relaxing and in one cell of its face, in TlBr, TlBr at 2.8 Å", "InS ends, before relaxing and in one cell of its face, in S, In at 1.6 Å, S at 2.2 Å, In at 2.7 Å (the cut goes through a plane of S₂, and leaves it partly filled, with S)"], "other_endings": [], "bonding": "shortest distance across 3.37 Å (S–Tl, the film's atom first); contacts within 1.17 times their covalent radii and 0.7 Å of both atoms' shortest: none", "structure": {"cell_A": [[3.952, 0.0, 0.0], [0.0, 11.179, 0.0], [0.0, 0.0, 57.6]], "symbols": "Tl Br Tl Br Tl Br Tl Br Tl Br Tl Br Tl Br Tl Br Tl Br Tl Br Tl Br Tl Br Tl Br Tl Br S In S In In S S In In S S In In S S In In S S In In S S In In S S In In S S In In S S In In S In S", "substrate_atoms": 28, "positions_from_the_learned_potential_A": [[3.94, 5.58, 7.1], [1.96, 2.8, 7.1], [3.95, 2.8, 9.85], [1.97, 5.59, 9.84], [0.0, 0.0, 12.72], [1.98, 2.79, 12.72], [0.0, 2.79, 15.52], [1.98, 0.0, 15.52], [0.0, 0.0, 18.31], [1.98, 2.79, 18.31], [0.02, 2.75, 21.23], [2.01, 11.16, 21.07], [0.03, 11.16, 23.99], [1.99, 2.79, 23.88], [3.94, 11.17, 7.1], [1.96, 8.39, 7.1], [3.95, 8.39, 9.85], [1.97, 0.0, 9.84], [0.0, 5.59, 12.72], [1.98, 8.38, 12.72], [0.0, 8.38, 15.52], [1.98, 5.59, 15.52], [0.0, 5.59, 18.31], [1.98, 8.38, 18.31], [0.02, 8.41, 21.23], [2.0, 5.59, 21.14], [0.01, 5.59, 23.96], [2.0, 8.33, 23.91], [0.13, 5.37, 50.5], [2.11, 4.98, 49.18], [2.11, 2.67, 48.13], [2.12, 7.29, 47.4], [0.13, 2.47, 46.56], [0.14, 8.65, 46.39], [0.13, 4.96, 45.84], [0.13, 11.02, 45.45], [2.1, 5.26, 44.21], [2.1, 10.5, 43.87], [2.1, 2.76, 43.79], [2.11, 7.97, 43.37], [0.13, 2.38, 42.16], [0.13, 8.35, 41.73], [0.13, 4.91, 41.66], [0.13, 10.87, 41.23], [2.1, 5.29, 40.02], [2.1, 10.5, 39.6], [2.1, 2.76, 39.52], [2.11, 7.97, 39.1], [0.13, 2.38, 37.89], [0.13, 8.35, 37.46], [0.13, 4.91, 37.39], [0.13, 10.87, 36.97], [2.1, 5.29, 35.76], [2.1, 10.5, 35.33], [2.1, 2.76, 35.26], [2.11, 7.97, 34.83], [0.13, 2.38, 33.62], [0.13, 8.33, 33.23], [0.13, 4.85, 32.96], [0.13, 10.83, 32.76], [2.1, 5.49, 31.46], [2.11, 10.56, 31.15], [2.11, 3.39, 30.0], [2.11, 8.1, 30.37], [0.14, 1.86, 29.59], [0.13, 8.32, 28.78], [0.13, 10.7, 27.99], [2.11, 0.03, 26.66]], "relaxed_positions_A": [[3.94, 5.58, 7.1], [1.96, 2.8, 7.1], [3.95, 2.8, 9.85], [1.97, 5.59, 9.84], [0.0, 0.0, 12.72], [1.98, 2.79, 12.72], [0.0, 2.79, 15.52], [1.98, 0.0, 15.52], [0.0, 0.0, 18.31], [1.98, 2.79, 18.31], [0.02, 2.78, 21.17], [2.0, 11.16, 21.14], [0.04, 11.17, 23.79], [1.99, 2.79, 23.87], [3.94, 11.17, 7.1], [1.96, 8.39, 7.1], [3.95, 8.39, 9.85], [1.97, 0.0, 9.84], [0.0, 5.59, 12.72], [1.98, 8.38, 12.72], [0.0, 8.38, 15.52], [1.98, 5.59, 15.52], [0.0, 5.59, 18.31], [1.98, 8.38, 18.31], [0.02, 8.38, 21.16], [1.99, 5.57, 21.15], [0.01, 5.6, 23.81], [1.99, 8.32, 23.89], [0.13, 5.44, 50.5], [2.11, 5.04, 49.18], [2.11, 2.73, 48.13], [2.11, 7.35, 47.4], [0.13, 2.54, 46.56], [0.13, 8.71, 46.39], [0.12, 5.02, 45.83], [0.12, 11.08, 45.44], [2.1, 5.33, 44.21], [2.1, 10.56, 43.87], [2.1, 2.82, 43.79], [2.1, 8.03, 43.36], [0.13, 2.44, 42.16], [0.13, 8.41, 41.73], [0.13, 4.97, 41.65], [0.12, 10.94, 41.23], [2.1, 5.35, 40.02], [2.1, 10.56, 39.6], [2.1, 2.82, 39.52], [2.1, 8.03, 39.1], [0.13, 2.44, 37.89], [0.13, 8.41, 37.46], [0.13, 4.97, 37.39], [0.12, 10.94, 36.97], [2.1, 5.35, 35.75], [2.1, 10.56, 35.33], [2.1, 2.82, 35.26], [2.1, 8.03, 34.83], [0.13, 2.44, 33.62], [0.13, 8.41, 33.25], [0.13, 4.93, 33.04], [0.13, 10.91, 32.71], [2.1, 5.5, 31.47], [2.1, 10.56, 31.12], [2.11, 3.27, 30.31], [2.1, 8.1, 30.36], [0.13, 1.85, 29.49], [0.12, 8.3, 28.79], [0.12, 10.64, 27.85], [2.1, 0.01, 26.58]], "largest_force_eV_per_A": 0.048}, "notes_on_the_results": {"warnings": ["InS's bare levels, and so the dipole, are those of its partly filled plane, and may be far from a real surface's. So may the line-up, where the crystals hardly bond.", "The comparison with measurements had no search of the whole zone, and took every spin–orbit shift from r²SCAN, so it doesn't test how the edges of TlBr and InS are found here."]}, "run_times": ["structure search with the learned potential PET-MAD and D3 (68 atoms): 164 s on 16 vCPUs (AMD EPYC).", "r²SCAN+rVV10 potentials and edges of a bulk crystal in our DFT code, 2 runs (2 to 8 atoms): 5 to 10 s each on 16 vCPUs (Intel Xeon).", "HSE06 band edges of a bulk crystal in our DFT code, 2 runs (2 to 8 atoms): 5 to 8 s each on 16 vCPUs (AMD EPYC).", "r²SCAN+rVV10 relaxation of a slab in our DFT code, 3 runs (28 to 68 atoms): 32 to 188 s each on 16 vCPUs (AMD EPYC, Intel Xeon).", "r²SCAN+rVV10 single point of a slab in our DFT code, 3 runs (28 to 68 atoms): 19 to 47 s each on 16 vCPUs (AMD EPYC, Intel Xeon).", "HSE06 band edges of TlBr, at listed points and over the zone, in our DFT code (2 atoms): 7 s on 16 vCPUs (AMD EPYC).", "HSE06 band edges of TlBr over the zone, without and with spin–orbit coupling, each started from r²SCAN, in our DFT code (2 atoms): 58 s on 16 vCPUs (Intel Xeon).", "HSE06 band edges of InS, at listed points and over the zone, in our DFT code (8 atoms): 11 s on 16 vCPUs (AMD EPYC)."]}